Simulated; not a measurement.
{"formula": "Y3BiO7", "space_group": "P-1", "property": "surface energy and band edges", "of": {"face": "(0 1 0)", "terminations": ["half a plane of O, with 3 O at 0.15 Å beneath it as cut", "half a plane of O, with O at 1.41 Å and 2 O at 1.57 Å beneath it as cut"]}, "method": {"name": "r²SCAN on a slab", "program": "dft"}, "notes": ["The cut leaves half of one plane on each side, and a face that ends in a whole plane can have very different values.", "The cut breaks 13.1 Y–O (2.20 to 2.81 Å) and 3.0 Bi–O (2.05 to 2.15 Å) bonds per nm², for the two new faces together.", "The slab's two sides differ, so its energy and stress are their means, and any pair of numbers is in the order of the terminations.", "The slab is bare and stoichiometric. A learned potential (PET-OMat) chose its cut.", "The values leave out spin–orbit coupling.", "The remaining notes are on the crystal's structure and ground state.", "The gap in r²SCAN is typically 20 to 30% too narrow, by our tests."], "caution": "Some of these results are doubtful; see the notes after them.", "values": {"mean_surface_energy_J_per_m2": null, "ionisation_energy_eV": null, "electron_affinity_eV": null}, "structure": {"cell": {"a": 6.497, "b": 6.488, "c": 7.643, "alpha": 73.1, "beta": 89.69, "gamma": 81.3}, "sites": [["Y", "2i", 0.2651, 0.4768, 0.3869], ["Y", "2i", 0.271, 0.4629, 0.8827], ["Y", "2i", 0.462, 0.9944, 0.2516], ["Bi", "1a", 0, 0, 0], ["Bi", "1b", 0, 0, 0.5], ["O", "2i", 0.0672, 0.6517, 0.6206], ["O", "2i", 0.0741, 0.6708, 0.0366], ["O", "2i", 0.1209, 0.9013, 0.2754], ["O", "2i", 0.2964, 0.0712, 0.5145], ["O", "2i", 0.2996, 0.0759, 0.9517], ["O", "2i", 0.4436, 0.3515, 0.1671], ["O", "2i", 0.4545, 0.3624, 0.6555]], "relaxed_in": "r²SCAN", "starting_structure": "a guess, made by putting other elements into another crystal's structure, and relaxing or resizing it with learned potentials", "slab": {"atoms": 132, "thickness_A": 18.4, "surface_cell": {"a": 6.5, "b": 15.29, "gamma": 90.3}}}, "ground_state": {"method": "r²SCAN", "program": "dft", "energy_above_hull_meV_per_atom": 0, "magnetic_order": "none"}, "notes_on_the_results": {"notes": ["As cut, the slab has an electric field inside, from a polar cut or from charge that passes between its sides, and it wasn't relaxed. Another termination of this face needn't have one. Such a field tilts a slab's levels, and makes its energy depend on its thickness. So its figures are unreliable, and none is given as a value.", "The remaining notes are on the crystal's structure and ground state.", "Learned potentials relaxed some other structures of this formula and put them higher, and DFT didn't calculate them, so one may still be lower."], "on_the_method": {"known_error": "None applies, since it gives no value."}}, "run_times": {"this_property": ["The learned potential PET-OMat, first guess at the structure, which DFT may not use (22 atoms): 9 s on 4 vCPUs (Intel Xeon).", "The learned potential PET-OMat, screening and relaxations of candidate slabs, 4 runs: from 3.1 min (at most 128 atoms, 1 face) to 9.1 min (at most 128 atoms, 15 faces) on 16 vCPUs (AMD EPYC), summing to 22 min.", "r²SCAN relaxation in a fixed cell, 6 runs (cell with vacuum): from 17 s (44 atoms, 9 k-points, 5 steps) to 2.4 min (132 atoms, 6 k-points, 6 steps) on 16 vCPUs, summing to 7.7 min.", "r²SCAN single point, 24 runs: from 6 s (22 atoms, 64 k-points) to 5.5 min (66 atoms, 72 k-points, cell with vacuum) on 16 vCPUs, summing to 29 min.", "r²SCAN single point with band energies, 3 runs (cell with vacuum): from 66 s (66 atoms, 20 k-points, bands at 20 k-points) to 4.5 min (132 atoms, 9 k-points, bands at 17 k-points) on 16 vCPUs, summing to 8.1 min.", "r²SCAN single point with band energies, 2 runs (22 atoms, bands at 1 k-point): 11 s (24 k-points) and 12 s (36 k-points) on 4 vCPUs (AMD EPYC).", "HSE06 single point with band energies (22 atoms, 36 k-points, bands at 1 k-point): 32 s on 16 vCPUs (AMD EPYC).", "HSE06 single point, 3 runs (cell with vacuum): from 68 s (88 atoms, 2 k-points) to 3.2 min (88 atoms, 4 k-points) on 16 vCPUs, summing to 5.5 min.", "Together these used 19 vCPU-hours.", "These runs were for 5 cuts of its faces together."]}}